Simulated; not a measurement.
{"series": "Pairs of N on a site of O with a defect on a site of O in wurtzite ZnO, at the charge +1", "what_changes": "the partner", "about": "These values are gathered from the members' own records, and the series may have further members that aren't given here. A pair of members is compared in the methods that have both. The methods disagree on it if two put it in opposite orders, each by more than any stated margin, and it's otherwise too close to tell if one is within that margin. Signs are counted likewise. A percentage is null where the mean size is within the margin. Agreement between methods doesn't show that they're right.", "quantities": [{"quantity": "the relaxation volume with the Fermi level tied to the conduction band's edge, in Å³", "methods_and_checks": ["Plane-wave PAW DFT, from supercells' stresses, with each method on its own lattice. Against measurements, and as a share of their mean size, HSE06 missed the volumes of 12 dopants in Si, Ge, GaAs and diamond by 20% on average, the pressure shifts of 16 levels in Si, Ge, GaAs and InP by 19%, and the traceless dipoles of 6 defects in Si and diamond by 26%, with every clear sign right. Most of those levels' shifts are largely the band's own. No other host was checked, and so no oxide or nitride."], "members": [{"member": "F on a site of O", "HSE06": 9.6, "DD-r²SCAN": 9.1, "r²SCAN": 7.7}, {"member": "S on a site of O", "HSE06": 18.1, "DD-r²SCAN": 17.1, "r²SCAN": 16.1}, {"member": "a vacancy of O", "HSE06": 15.2, "DD-r²SCAN": 14.6, "r²SCAN": 13.8}], "agreement": {"margin": 0.7, "all methods": {"on_each_member's_sign": {"agree": 3, "disagree": 0}, "on_each_pair's_order": {"agree": 3, "disagree": 0}}, "DD-r²SCAN against HSE06": {"on_each_member's_sign": {"agree": 3, "disagree": 0}, "on_each_pair's_order": {"agree": 3, "disagree": 0}, "mean_difference": -0.7, "mean_absolute_difference_as_percent_of_the_mean_size": 4.9, "mean_absolute_difference_in_changes_between_members_as_percent_of_their_mean_size": 5.9}, "r²SCAN against HSE06": {"on_each_member's_sign": {"agree": 3, "disagree": 0}, "on_each_pair's_order": {"agree": 3, "disagree": 0}, "mean_difference": -1.77, "mean_absolute_difference_as_percent_of_the_mean_size": 12.4, "mean_absolute_difference_in_changes_between_members_as_percent_of_their_mean_size": 7.1}}}]}